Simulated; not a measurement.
{"formula": "K2Mg2Ge2O7", "space_group": "P-31m", "property": "band gap", "method": {"name": "HSE06, without phonons or spin–orbit coupling, but for the values that name the coupling", "program": "dft", "known_error": "In our tests on crystals other than halides to which it gave 4 to 6 eV, HSE06 missed 14 measured band gaps by 0.4 eV on average, nearly always too narrow, and 28 edges of absorption by as much, either way."}, "structure": {"cell": {"a": 5.198, "c": 6.774}, "sites": [["K", "2c", "1/3", "2/3", 0], ["Mg", "2d", "1/3", "2/3", 0.5], ["Ge", "2e", 0, 0, 0.2673], ["O", "1a", 0, 0, 0], ["O", "6k", 0.3287, 0, 0.3241]], "relaxed_in": "r²SCAN", "starting_structure": "a guess, made by putting other elements into another crystal's structure, and relaxing or resizing it with learned potentials"}, "values": {"band_gap_eV": 5.45, "gap_type": "direct", "valence_top_at": "Γ", "conduction_bottom_at": "Γ", "least_direct_gap_eV": 5.45, "band_gap_with_spin_orbit_eV": 5.44}, "ground_state": {"method": "r²SCAN", "program": "dft", "energy_above_hull_meV_per_atom": 0, "band_gap_eV": 4.38, "magnetic_order": "none"}, "notes_on_the_results": {"notes": ["The gap with spin–orbit coupling is HSE06's, less the 0.01 eV that the coupling takes from the gap in r²SCAN on this structure."]}, "run_times": {"this_property": ["HSE06 single point with band energies (13 atoms, 48 k-points, bands at 3 k-points): 8 s on 16 vCPUs (AMD EPYC).", "r²SCAN+SOC single point with band energies (13 atoms, 81 k-points, with a search for the band edges over many further k-points): 5 s on 16 vCPUs (AMD EPYC).", "Together these used 3.5 vCPU-minutes.", "Of these, the runs added for a study of the band edges with spin–orbit coupling (methods run: r²SCAN+SOC) used 80 vCPU-seconds.", "A calculation may also rest on runs that weren't added for it."]}}